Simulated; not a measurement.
{"reaction": "GeH4 + AlI3 → GeH3I + AlHI2", "what": "Exchange of ligands in the gas: H on Ge changes places with I on the Al of AlI3.", "about": "One reaction of two uncharged molecules in the gas. The first is a precursor for atomic layer or chemical vapour deposition, a fragment of one or the product of its earlier exchanges, and the other a co-reactant, etchant, by-product or radical that it may meet. Such reactions run where doses overlap, and are only analogues of those on a surface. The reaction was listed by rule, so the same pair may react faster in another way, and its molecules may never have been made. Each is taken as a monomer, though some, such as BH3 and many of Al's, dimerise. Formulas show which atoms are joined, and no multiple bonds.", "method": {"program": "PySCF 2.15.1, in Gaussian basis sets with density fitting. Elements beyond Kr have scalar-relativistic core potentials, and lighter ones no relativity.", "search": "The learned potential OrbMol-v2 searched each molecule's shapes, conformers and spins. It sought the path from random guesses with the bonds half made, and by drawing the free molecules together, and followed each saddle down on both sides. Isomers of one complex are taken to interconvert freely.", "structures": "The lowest few forms of each molecule and the lowest path's saddles were relaxed in ωB97X-D3(BJ), in def2-TZVP with def2-SVP on C and H. So were that path's intermediates, and the reactants' complex and the deepest one where the potential binds them by over 34 kJ/mol, in one whole spin. That functional also gave the harmonic vibrations (by finite differences), the dipoles, the Mayer bond orders and the Hirshfeld charges, whose free atoms are spherical, spin-restricted Hartree–Fock ones.", "energies": "Single points on those structures in def2-TZVPD, with no counterpoise correction. ωB97M-V is the main method, and each molecule has the spin that is lowest in it. Open shells are unrestricted, and so is a singlet saddle, pair's complex or molecule with a partly filled d shell, where ωB97X-D3(BJ) finds that lower. Those states were tested for stability only in that functional, from which the others start. The d⁰ molecules of Cr, Ru and Os were tested too, unless a doubt says otherwise, but are taken as open shells only where all four functionals prefer that by 8 kJ/mol or more, since exact exchange favours it. Other singlet molecules are restricted and untested. r²SCAN has no exact exchange, and usually puts barriers too low. Spin–orbit coupling is left out, but for the levels of free O, OH and halogen atoms, which are from separate first-order PBE0 runs in our DFT code.", "CCSD(T)": "On restricted Hartree–Fock orbitals with a frozen core, in def2-TZVPP, plus MP2's change on going to def2-QZVPP. It isn't extrapolated to a complete basis. Transition metals' outer s and p shells, and the d shells of Ga to Br and In to I, are correlated in these valence bases with no counterpoise correction, which overbinds their saddles and complexes (by up to 26 kJ/mol, or 39%, in a few tests in MP2).", "thermal_terms": "Ideal gases at 1 bar, of rigid rotors with unscaled harmonic vibrations, each in one conformer. The entropy of modes under about 100 cm⁻¹ is damped by Grimme's formula. All the methods share these terms.", "rates": "Transition-state theory from the free reactants over each saddle, with Eckart's tunnelling. That is in series with their meeting, as hard spheres 5 Å across, and with the products' parting, by detailed balance with such a meeting (or for a single product, with its falling apart at kT/h). They're forward rates, in the limit of high pressure, with any complex in a steady state. An error of 10 kJ/mol changes one eightfold at 300 °C. The shared entropies' error can be tenfold too, and isn't in the spread."}, "known_errors": ["Against measurements on small molecules, ωB97M-V missed three of our five marks. Its reaction enthalpies are off by 7 kJ/mol on average (8%) in 27 cases with no transition metal, which passed, and by 20 (24%) in 14 with one, which missed. Its 16 rates of abstraction are off threefold on average, which passed. Its 12 other rates are off twentyfold, and their changes between like cases by 106%, which missed. The worst are its only two of transition metals: Ti(NMe2)4 with NH3 is ten million times too slow, for no known reason, and Fe(CO)4 with H2, which changes spin, 20,000 times too fast. Its 20 activation energies are off by 7 kJ/mol (42%), which missed. In that order CCSD(T), which lacks that Ti case, is off by 6%, 16%, elevenfold, eightfold and 21%. Four more cases have no calculated rate. Nearly all the rates are of silanes and germanes, and none is of Mo, W, Ru, Rh or Ir, nor of an exchange between centres, a silylation, an addition to an oxo or a transfer of O.", "In 47 random cases with a rate, most of them small, a separate search from other random starts gave one over ten times higher in 1 (2%), by 300,000 times, and over ten times lower in 2.", "DFT refines only the potential's lowest saddle for a stage, unless that fails. "], "molecules": {"GeH4": {"spin": "singlet", "reacting_bonds": ["Ge–H 1.53 Å, order 0.96"], "charges_e": ["Ge +0.24"], "dipole_D": 0.0, "symmetry_number": 12}, "AlI3": {"spin": "singlet", "reacting_bonds": ["Al–I 2.43 Å, order 1.29"], "charges_e": ["Al +0.35"], "dipole_D": 0.01, "symmetry_number": 6}, "GeH3I": {"spin": "singlet", "reacting_bonds": ["Ge–I 2.49 Å, order 1.04"], "charges_e": ["Ge +0.27"], "dipole_D": 1.6, "symmetry_number": 3}, "AlHI2": {"spin": "singlet", "reacting_bonds": ["Al–H 1.57 Å, order 0.96"], "charges_e": ["Al +0.41"], "dipole_D": 0.61, "symmetry_number": 2}}, "reaction_enthalpy_at_298_K_kJ_mol": {"ωB97M-V": 62.3, "PW6B95-D3(BJ)": 64.2, "PBE0-D3(BJ)": 63.9, "r²SCAN-D4": 65.5, "CCSD(T)": 68.1, "range": "5.8 kJ/mol, 9% of their mean size", "signs": "agree"}, "of_which_zero_point_kJ_mol": -0.2, "reaction_entropy_at_298_K_J_mol_K": 26.0, "ωB97M-V_reaction_free_energy_at_1_bar_kJ_mol": {"100 °C": 52.2, "200 °C": 48.9, "300 °C": 45.4, "400 °C": 41.8}, "paths": [{"whole_spin": "singlet", "tries": 216, "path": "The lowest found. A lower one may exist.", "stages": [{"saddle_between": "the reactants' complex and the products' complex, by descents in DFT", "imaginary_mode_cm-1": "246i", "enthalpy_over_the_free_reactants_at_298_K_kJ_mol": {"ωB97M-V": 85.7, "PW6B95-D3(BJ)": 73.8, "PBE0-D3(BJ)": 70.5, "r²SCAN-D4": 78.5, "CCSD(T)": 89.6, "range": "19.1 kJ/mol, 24% of their mean size", "signs": "agree"}, "of_which_zero_point_kJ_mol": 4.3, "entropy_at_298_K_J_mol_K": -137.4, "parting": ["Ge–H 1.86 Å, order 0.37", "Al–I 2.56 Å, order 0.81"], "forming": ["Ge–I 2.86 Å, order 0.53", "Al–H 1.64 Å, order 0.55"], "other_bonds_between_the_two": ["Ge–Al 3.05 Å, order 0.19"], "charge_on_the_first_reactants_atoms_e": 0.1, "structure_Å": "Ge 0.00 0.00 0.00; H 0.79 1.11 0.69; H 1.62 -0.86 -0.29; H -1.48 0.07 0.41; H 0.02 -0.03 -1.54; Al 2.25 -1.89 0.82; I -0.09 -2.22 1.80; I 3.09 -3.90 -0.30; I 3.67 -0.60 2.35"}], "lowest_complexes_found": [{"what": "the products' complex", "enthalpy_over_the_free_reactants_at_298_K_kJ_mol": {"ωB97M-V": 21.1, "PW6B95-D3(BJ)": 18.4, "PBE0-D3(BJ)": 17.3, "r²SCAN-D4": 28.0, "range": "10.7 kJ/mol, 50% of their mean size", "signs": "agree"}, "entropy_at_298_K_J_mol_K": -122.5, "parting": ["Ge–H 3.19 Å, order 0.00", "Al–I 2.75 Å, order 0.48"], "forming": ["Ge–I 2.53 Å, order 0.91", "Al–H 1.58 Å, order 0.95"], "charge_on_the_first_reactants_atoms_e": 0.07}]}], "rates": {"°C": [100, 200, 300, 400], "log10_rate_constant_cm3_per_molecule_and_s": {"ωB97M-V": [-25.6, -23.0, -21.2, -20.0], "PW6B95-D3(BJ)": [-24.0, -21.7, -20.2, -19.1], "PBE0-D3(BJ)": [-23.5, -21.3, -19.9, -18.8], "r²SCAN-D4": [-24.6, -22.2, -20.6, -19.4], "CCSD(T)": [-26.2, -23.4, -21.6, -20.3], "range": [2.7, 2.1, 1.7, 1.5]}, "ωB97M-V_log10_chance_per_collision": [-16.1, -13.5, -11.8, -10.6], "ωB97M-V_limited_at_300_°C_by": "a saddle", "ωB97M-V_tunnelling_factor_at_the_highest_saddle": [1.0, 1.0, 1.0, 1.0]}, "run_times": ["search over shapes, conformers and spins, with the learned potential OrbMol-v2, 4 runs (4 to 5 atoms): 10 to 14 s each on 4 vCPUs (AMD EPYC, Intel Xeon).", "ωB97X-D3(BJ) relaxations and vibrations, and single points in four functionals, in PySCF, 3 runs (4 to 5 atoms): 24 to 134 s each on 4 vCPUs (AMD EPYC).", "ωB97X-D3(BJ) relaxations and vibrations, and single points in four functionals, in PySCF (4 atoms): 127 s on 8 vCPUs (AMD EPYC).", "search for a reaction's path, with the learned potential OrbMol-v2, 2 runs (9 atoms): 87 to 318 s each on 16 vCPUs (AMD EPYC, Intel Xeon).", "ωB97X-D3(BJ) saddle search and vibrations, and single points in four functionals, in PySCF (9 atoms): 2,718 s on 8 vCPUs (Intel Xeon).", "ωB97X-D3(BJ) relaxation of a complex, its vibrations, and single points in four functionals, in PySCF (9 atoms): 872 s on 8 vCPUs (Intel Xeon).", "CCSD(T) in a triple-zeta basis, and MP2 in that and a quadruple-zeta one, in PySCF (9 atoms): 1,218 s on 16 vCPUs (AMD EPYC).", "CCSD(T) in a triple-zeta basis, and MP2 in that and a quadruple-zeta one, in PySCF, 2 runs (5 atoms): 44 to 60 s each on 4 vCPUs (AMD EPYC).", "CCSD(T) in a triple-zeta basis, and MP2 in that and a quadruple-zeta one, in PySCF, 2 runs (4 atoms): 106 to 289 s each on 8 vCPUs (AMD EPYC)."]}